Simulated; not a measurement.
{"formula": "CaInNbO5", "space_group": "C2/c", "property": "effective masses", "method": {"name": "r²SCAN without spin–orbit coupling or phonons, as the bare bands' conductivity masses, averaged over each edge's carriers at 300 K", "program": "The DFT code and BoltzTraP2 26.3.1", "known_error": "We have no test on bands as narrow as its holes', whose masses depend strongly on the functional, and whose real carriers often hop as small polarons, while in our tests the electrons' masses of 12 semiconductors were 8% off HSE06's."}, "notes": ["A carrier's mass is the harmonic mean over directions.", "The distance to the next band is the least at one k-point, among the states within 0.1 eV of the edge.", "Values are capped at 50 mₑ. A heavier mass is only rough, and the interpolation's noise can make it far too light.", "Coordinates of k are in the reciprocal axes of the conventional cell.", "The remaining notes are on the crystal's structure and ground state.", "In a wide-gap oxide of Ti, V, Nb, Ta, Mo or W, the gap in r²SCAN is typically 0 to 15% below the measured edge of absorption, by our tests."], "caution": "The crystal's structure or ground state is in some doubt; see the notes after the results.", "structure": {"cell": {"a": 7.721, "b": 9.15, "c": 7.783, "beta": 118.81}, "sites": [["Ca", "4e", 0, 0.3047, 0.25], ["In", "4e", 0, 0.663, 0.25], ["Nb", "4a", 0, 0, 0], ["O", "4e", 0, 0.0415, 0.25], ["O", "8f", 0.0144, 0.2178, 0.5366], ["O", "8f", 0.2092, 0.498, 0.8632]], "relaxed_in": "r²SCAN", "starting_structure": "a guess, made by putting other elements into a known structure and scaling its cell"}, "values": {"electron_mass_mₑ": 0.63, "electron_masses_by_direction_mₑ": {"along b": 0.51, "normal to the bc plane": 0.53, "along c": 1.1}, "electron_density_of_states_mass_mₑ": 0.63, "effective_density_of_conduction_states_at_300_K_per_cm3": 1.3e+19, "conduction_bottom_at": "Γ", "distance_to_the_next_conduction_band_eV": 0.28, "hole_mass_mₑ": 4.2, "hole_masses_by_direction_mₑ": {"at 11° from the normal to the bc plane": 2.2, "at 11° from c": 4.1, "along b": "over 50"}, "hole_density_of_states_mass_mₑ": 8.6, "effective_density_of_valence_states_at_300_K_per_cm3": 6.3e+20, "valence_top_at": "near k = (0.51, 0.03, −0.05)", "distance_to_the_next_valence_band_eV": 0.35}, "ground_state": {"method": "r²SCAN", "program": "dft", "energy_above_hull_meV_per_atom": 144, "magnetic_order": "none"}, "notes_on_the_results": {"notes": ["Holes, whose edge lies at a point near k = (0.51, 0.03, −0.05): 2.18 mₑ at 11° from the normal to the bc plane, 4.06 at 11° from c and 220 along b, with a harmonic mean of 4.23. Their density-of-states mass, with all bands and valleys, is 8.58 mₑ. At the edge's own wavevector, the next band lies 0.52 eV lower. Among the states within 0.1 eV of the edge, that vertical distance falls to about 0.35 eV.", "The remaining notes are on the crystal's structure and ground state.", "The crystal's relaxation moved far from the starting structure."]}, "run_times": {"this_property": ["r²SCAN single point with band energies, 5 runs (16 atoms, 36 k-points): from 8 s (bands at 70 k-points) to 27 s (bands at 320 k-points) on 16 vCPUs (AMD EPYC), summing to 71 s.", "r²SCAN single point with band energies (16 atoms, 36 k-points, bands at 1 k-point): 8 s on 4 vCPUs (AMD EPYC).", "BoltzTraP2, band interpolation and Boltzmann transport (16 atoms, 4 bands, 432 irreducible k-points): 7 s on 4 vCPUs (AMD EPYC).", "Together these used 20 vCPU-minutes."]}}